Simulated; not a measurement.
{"property": "nucleation of a metal on a surface: a small cluster, flat against heaped", "metal": "Cu", "atoms": 6, "substrate": "bare TaC(100)", "series": ["Cu clusters on bare TaC(100), by the number of atoms", "Clusters of 6 atoms on bare TaC(100), by the metal", "Clusters of 6 Cu atoms, by the substrate"], "slab": "The slab was cut from the bulk crystal, with 4 atomic layers. The lowest 2 are held at the bulk's places. Its cell has 104 atoms. ", "method": "Plane-wave PAW DFT, with a dipole correction, a 3×3 k-mesh and 0.15 eV of Gaussian smearing, from which the energies are extrapolated to none. r²SCAN+rVV10 (cutoff 450 eV) chose the structures. RPBE (420 eV) and PBEsol (420 eV) relaxed those again wherever they give a value, with no wider search. All are on r²SCAN+rVV10's lattice. In the DFT code each final energy had a search for lower electronic states with collinear spins, which doesn't try every magnetic order. There is no spin–orbit, zero-point or thermal term, and no vibrations were calculated. The free atom is in each method's lowest state, which needn't be the real atom's.", "search": "The learned potentials PET-MAD-S v1.6.0 and PET-OMat-S v1.0.0 (with D3) and a third one relaxed 510 random, grown and altered starts, and any that split or came within 4.3 Å of its periodic image was dropped. r²SCAN+rVV10 at 450 eV on a 2×2 k-mesh shifted off Γ began to relax 22 of their low structures, and went on with 5, of which 2 had the full settings. A potential also chose some of the relaxations' steps, but every structure here ends on DFT's own forces (at most 0.06 eV/Å, or 0.08 in the other relaxed methods).", "definitions": "A cluster is heaped if an atom sits on top of others, or stands over 1.2 Å above one and clearly further from the slab, so an upright one counts. Any other is called flat, and can be tilted, puckered or even three-dimensional. Either may be a saddle. One under which a bond of the slab has parted counts apart, as reacted. Reactions, alloying and defects weren't searched for. But for their difference, the energies are of the lower of flat and heaped, and a positive binding is a gain.", "known_errors": "This method missed our own marks against measurements. In r²SCAN+rVV10, dimers' binding on metals had a median error of 47% (0.09 eV; always guessing the measured median gives 34%), too strong in 6 of 14, with the right sign in 10 of 11 changes over 0.1 eV. Lone atoms' binding, nearly all on metals, had a median error of 26% (0.53 eV; always guessing the measured median gives 15%), too strong in 21 of 26, with the right sign in 48 of 62 changes over 0.1 eV. Whether the flat cluster of six is the lower gave the observed wetting in 50 of 59 pairs, and wrongly said 'wets' in 9 and 'does not wet' in 0, while guessing that metals alone are wetted gets 50. No nitride, silica or passivated face was among these. A search of twice the effort from another seed, on 25 random pairs of this sort, ended over 0.1 eV lower for 8 of 129 structures and as much higher for 1 (by at most 1.2 eV, or 11% of that one's binding against free atoms). It found 6 forms that the first hadn't, and missed 3. With a denser mesh (and a metal one layer thicker) or a wider sheet, the binding per atom of 12 clusters of four against free atoms moved by at most 0.09 eV (2%). Heaped less flat moved by at most 0.11 eV (10% of its mean size), but for one case whose new search missed the lowest heap, by 2.0 eV.", "energies_eV": {"heaped less flat, for the whole cluster (positive if flat is lower)": {"r²SCAN+rVV10": -0.28, "RPBE": -0.42, "PBEsol": -0.17}, "binding per atom, against lone adatoms": {"r²SCAN+rVV10": 0.89, "RPBE": 0.75, "PBEsol": 0.83}, "binding of the last atom, against a lone adatom": {"r²SCAN+rVV10": 1.14, "RPBE": 1.02, "PBEsol": 1.02}, "energy per atom over the bulk metal": {"r²SCAN+rVV10": 0.69, "RPBE": 0.53, "PBEsol": 0.64}, "binding per atom, against free atoms": {"r²SCAN+rVV10": 3.44, "RPBE": 2.51, "PBEsol": 3.44}, "binding against two clusters, of 4 and 2 atoms": {"r²SCAN+rVV10": 1.16, "RPBE": 1.16, "PBEsol": 1.03}, "binding against two clusters, of 3 and 3 atoms": {"r²SCAN+rVV10": 1.22, "RPBE": 1.26, "PBEsol": 1.08}}, "agreement_on_the_sign": {"heaped less flat, for the whole cluster (positive if flat is lower)": "all 3 methods agree", "binding per atom, against lone adatoms": "all 3 methods agree"}, "structures_in_r²SCAN+rVV10": {"surface_cell_ang": [[11.35, 0.0], [0.0, 11.35]], "flat": {"shape": "planar", "raised_atoms": 0, "distances_between_neighbours_ang": [2.38, 2.38, 2.47, 2.47, 2.48, 2.48, 3.07, 3.22], "each_atom's_nearest_in_the_slab_ang": ["C 1.97", "C 1.98", "C 1.98", "C 1.94", "C 2.05", "C 2.03"], "heights_over_the_clean_slab's_highest_atom_but_H_ang": [1.8, 1.85, 1.85, 1.8, 1.88, 1.88], "largest_move_of_a_slab_atom_but_H_ang": 0.16, "bader_charge_e": -0.04, "atoms'_Hirshfeld_moments_muB": [0.0, 0.0, 0.0, 0.0, 0.0, 0.0], "moment_of_the_cell_muB": 0.0, "work_function_eV": 4.11, "binding_within_the_cluster_lifted_off_and_frozen_eV": 9.66, "binding_of_that_frozen_cluster_to_the_slab_eV": 10.72, "distance_to_its_periodic_image_ang": 5.6, "atoms_from_its_middle_ang": ["Cu -0.63 -0.12 -0.04", "Cu 1.51 -1.34 0.01", "Cu 0.90 1.82 0.00", "Cu 3.05 0.61 -0.04", "Cu -2.09 -1.99 0.04", "Cu -2.73 1.02 0.04"], "nearest_slab_atoms_ang": ["C 3.60 0.71 -1.90", "C -0.81 -0.16 -2.00", "C 0.93 2.49 -1.86", "C 1.81 -1.96 -1.85", "C -3.46 1.60 -1.77", "C -2.59 -2.81 -1.77", "Ta 1.36 0.27 -2.02", "Ta -3.05 -0.62 -1.98", "Ta -0.35 -2.39 -1.95", "Ta -1.25 2.07 -1.95", "Ta 3.13 2.92 -1.97", "Ta 4.01 -1.50 -1.97", "Ta 5.74 1.15 -1.98"]}, "heaped": {"shape": "three-dimensional", "raised_atoms": 1, "distances_between_neighbours_ang": [2.35, 2.35, 2.38, 2.38, 2.38, 2.38, 2.48, 2.52, 2.53, 2.58], "each_atom's_nearest_in_the_slab_ang": ["Ta 2.80", "C 1.92", "C 1.94", "Ta 3.32", "C 1.92", "C 1.94"], "heights_over_the_clean_slab's_highest_atom_but_H_ang": [2.67, 1.79, 1.81, 3.12, 1.79, 1.81], "largest_move_of_a_slab_atom_but_H_ang": 0.11, "bader_charge_e": -0.3, "atoms'_Hirshfeld_moments_muB": [0.0, 0.0, 0.0, 0.0, 0.0, 0.0], "moment_of_the_cell_muB": 0.0, "work_function_eV": 4.22, "binding_within_the_cluster_lifted_off_and_frozen_eV": 12.0, "binding_of_that_frozen_cluster_to_the_slab_eV": 8.66, "distance_to_its_periodic_image_ang": 7.5, "atoms_from_its_middle_ang": ["Cu -1.22 -1.84 0.51", "Cu -1.81 0.30 -0.37", "Cu -0.11 2.16 -0.36", "Cu 0.13 0.19 0.96", "Cu 0.97 -1.55 -0.37", "Cu 2.04 0.74 -0.36"], "nearest_slab_atoms_ang": ["C -1.89 0.00 -2.27", "C 0.72 -1.75 -2.27", "C 2.52 0.89 -2.23", "C -0.14 2.67 -2.23", "Ta 0.28 0.42 -2.36", "Ta 2.97 -1.32 -2.27", "Ta -2.36 2.24 -2.27", "Ta -1.48 -2.21 -2.25", "Ta 2.06 3.09 -2.27", "Ta 1.18 -3.94 -2.30", "Ta -4.09 -0.43 -2.31", "Ta 4.69 1.33 -2.32", "Ta -0.58 4.84 -2.32"]}}, "lone_adatom": {"binding_against_the_free_atom_eV": {"r²SCAN+rVV10": 2.55, "RPBE": 1.76, "PBEsol": 2.61}, "in_r²SCAN+rVV10": {"each_atom's_nearest_in_the_slab_ang": ["C 1.92"], "heights_over_the_clean_slab's_highest_atom_but_H_ang": [1.79], "largest_move_of_a_slab_atom_but_H_ang": 0.07, "bader_charge_e": -0.1, "atoms'_Hirshfeld_moments_muB": [0.0], "moment_of_the_cell_muB": 0.0, "work_function_eV": 3.78}}, "free_atom's_unpaired_electrons": {"r²SCAN+rVV10": 1.0, "RPBE": 1.0, "PBEsol": 1.0}, "bulk_metal_cohesive_energy_eV": {"r²SCAN+rVV10": 4.14, "RPBE": 3.04, "PBEsol": 4.08}, "clean_slab_in_r²SCAN+rVV10": {"work_function_eV": 3.57}, "other_runs": "Those of the lone adatom, the clean slab and the other references are in this pair's record of two atoms, and each smaller cluster's in its own.", "run_times": ["relaxations with a learned potential, and not DFT, 5 runs (110 atoms): 1 to 25 s each on one shared H100.", "search for a cluster's structures on the learned potential PET-MAD-S v1.6.0 (110 atoms): 510 s on 8 vCPUs (AMD EPYC).", "search for a cluster's structures on the learned potential PET-OMat-S v1.0.0 (110 atoms): 381 s on 8 vCPUs (AMD EPYC).", "r²SCAN+rVV10 points of a first look at a cluster, in the DFT code, 8 runs (110 atoms): 154 to 342 s each on 8 vCPUs (AMD EPYC, Intel Xeon).", "r²SCAN+rVV10 points of a first look at a cluster (first steps chosen on PET-MAD-S v1.6.0, corrected to them), in the DFT code, 7 runs (110 atoms): 168 to 577 s each on 8 vCPUs (AMD EPYC, Intel Xeon).", "r²SCAN+rVV10 points of a first look at a cluster (first steps chosen on PET-OMat-S v1.0.0, corrected to them), in the DFT code, 7 runs (110 atoms): 166 to 494 s each on 8 vCPUs (AMD EPYC, Intel Xeon).", "r²SCAN+rVV10 points that relax a cluster (first steps chosen on PET-MAD-S v1.6.0, corrected to them), in the DFT code, 2 runs (110 atoms): 159 to 295 s each on 8 vCPUs (AMD EPYC, Intel Xeon).", "r²SCAN+rVV10 points that relax a cluster (first steps chosen on PET-OMat-S v1.0.0, corrected to them), in the DFT code (110 atoms): 278 s on 8 vCPUs (Intel Xeon).", "r²SCAN+rVV10 points that relax a cluster, with the search for lower states (first steps chosen on PET-MAD-S v1.6.0, corrected to them), in the DFT code, 2 runs (110 atoms): 624 to 891 s each on 32 vCPUs (AMD EPYC).", "RPBE points that relax a cluster, with the search for lower states (first steps chosen on PET-MAD-S v1.6.0, corrected to them), in the DFT code, 2 runs (110 atoms): 341 to 642 s each on 32 vCPUs (AMD EPYC, Intel Xeon).", "PBEsol points that relax a cluster, with the search for lower states (first steps chosen on PET-MAD-S v1.6.0, corrected to them), in the DFT code, 2 runs (110 atoms): 269 to 386 s each on 32 vCPUs (AMD EPYC, Intel Xeon).", "r²SCAN+rVV10 single points of a cluster lifted off its slab, with the search for lower states, in the DFT code, 2 runs (6 atoms): 52 to 56 s each on 8 vCPUs (AMD EPYC)."]}